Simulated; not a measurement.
{"formula": "Ra2PbSe3", "space_group": "Immm", "property": "electric field gradients and quadrupole couplings", "method": {"name": "r²SCAN+rVV10", "program": "dft", "known_error": "In our tests on 74 crystals, 83 quadrupole couplings of various elements lay typically 10% from the measured ones, and within 25% four times in five, though small ones can be far off."}, "notes": ["The gradients are for atoms at rest. Vzz is the tensor's principal value of largest size. A site's number counts its element's sites in the structure's order.", "Spin–orbit coupling is left out, which can move the gradients at and beside Pb. In our tests it moved some heavy elements' by next to nothing, and Bi's in Bi₂Se₃ by over half.", "We haven't compared a gradient at Ra and Pb with measurement, so the known error doesn't cover it.", "The remaining notes are on the crystal's structure and ground state.", "Nearly all the compounds of Ra from which the hull is built are copies of like elements' compounds, so a missing competing phase is likelier than usual.", "The gap in r²SCAN+rVV10 is typically 20 to 30% too narrow, by our tests.", "With spin–orbit coupling a gap in r²SCAN+rVV10 is usually too narrow, so it needn't be nearer the real one than the gap without."], "caution": "Some of these results are doubtful; see the notes after them.", "structure": {"cell": {"a": 4.65, "b": 6.613, "c": 13.978}, "sites": [["Ra", "4i", 0, 0, 0.3328], ["Pb", "2a", 0, 0, 0], ["Se", "2d", 0.5, 0, 0.5], ["Se", "4j", 0.5, 0, 0.154]], "relaxed_in": "r²SCAN+rVV10", "starting_structure": "a guess, made by putting other elements into another crystal's structure, with its cell estimated from like compounds, by learned potentials and a fit to DFT's volumes"}, "values": {"sites": {"Ra": {"Vzz_1e21_V_per_m2": 5.03, "asymmetry": 0.95}, "Pb": {"Vzz_1e21_V_per_m2": 10.4, "asymmetry": 0.18, "Vzz_axis": "along b (towards a neighbouring Se)"}, "Se1": {"Vzz_1e21_V_per_m2": 18.4, "asymmetry": 0.13}, "Se2": {"Vzz_1e21_V_per_m2": -9.39, "asymmetry": 0.28}}}, "ground_state": {"method": "r²SCAN+rVV10", "program": "dft", "energy_above_hull_meV_per_atom": 35, "magnetic_order": "none"}, "notes_on_the_results": {"notes": ["By Löwdin's projections, Pb's p orbital along the axis of Vzz holds 0.46 electrons, and the two across it 0.51 each on average. These counts move charge from anions to cations, so they compare only between sites with like neighbours, and to about 0.03 electron. In our tests an imbalance of under 0.2 electron followed the gradient poorly.", "Where the asymmetry is near 1, Vzz's sign and axis say little."]}, "run_times": {"this_property": ["r²SCAN+rVV10 single point with electric field gradients (6 atoms, 200 k-points): 17 s on 4 vCPUs (AMD EPYC).", "r²SCAN+rVV10 single point (6 atoms, 200 k-points): 18 s on 4 vCPUs (AMD EPYC).", "Together these used 2.3 vCPU-minutes."]}}